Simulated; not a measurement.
{"formula": "GeB3", "space_group": "Imma", "property": "dielectric response", "method": {"name": "r²SCAN perturbation theory, at 0 K", "program": "dft", "known_error": "In our tests against measurements, in r²SCAN, electronic permittivities of main-group and closed-shell compounds were typically 4% too high (65 crystals), and static ones under 20 were 4% off (85, mostly measured at room temperature)."}, "notes": ["The indices and the reflectance, at normal incidence, hold well below the gap and above the vibrations, and the polarisability is by Clausius and Mossotti's relation. A single permittivity is a mean over directions, and the single index and the reflectance follow from the mean electronic permittivity. The principal indices are listed lowest first, and the birefringence is their spread.", "Tensors have x along a and y in the plane of a and b, and a Born tensor is that of the atom at its site's listed position, with a row for each direction of the field. An element's sites are numbered in the structure's order.", "The listed frequencies are harmonic, at Γ and transverse, with each degenerate set given once. Stability away from Γ wasn't calculated.", "The remaining notes are on the crystal's structure and ground state.", "The gap in r²SCAN is typically 20 to 30% too narrow, by our tests."], "caution": "Some of these results are doubtful; see the notes after them.", "values": {"static_permittivity": 11.8, "electronic_permittivity": 10.4, "ionic_permittivity": 1.41, "refractive_index": 3.22, "principal_refractive_indices": [2.971, 3.28, 3.405], "birefringence": 0.434, "reflectance_below_the_gap": 0.277, "electronic_polarisability_Å3_per_formula_unit": 7.69, "static_permittivity_tensor": [[14.2, 0, 0], [0, 11.8, 0], [0, 0, 9.35]], "electronic_permittivity_tensor": [[11.6, 0, 0], [0, 10.8, 0], [0, 0, 8.83]], "born_charges_e": [{"site": "Ge1", "mean": 1.5, "tensor": [[1.93, 0, 0], [0, 1.75, -0.41], [0, -0.53, 0.83]]}, {"site": "Ge2", "mean": 0.25, "tensor": [[0.52, 0, -0.66], [0, -0.51, 0], [0.01, 0, 0.72]]}, {"site": "B1", "mean": -0.65, "tensor": [[-1.04, 0, 0], [0, -0.61, 0.68], [0, 0.23, -0.31]]}, {"site": "B2", "mean": -0.46, "tensor": [[-0.94, 0, 0], [0, -0.47, -0.65], [0, -0.41, 0.03]]}, {"site": "B3", "mean": -0.14, "tensor": [[-0.24, 1.52, 0.27], [0.1, 0.34, 0.24], [0.03, 0.18, -0.52]]}, {"site": "B4", "mean": -0.18, "tensor": [[0.01, -0.1, -0.44], [0.05, -0.42, 0.03], [-0.21, 0.05, -0.12]]}], "infrared_active_frequencies_cm-1": [118, 143, 151, 169, 180, 205, 251, 269, 358, 373, 438, 447, 470, 536, 539, 573, 584, 626, 632, 713, 729, 758, 765, 798, 818, 821, 845, 857, 869, 901, 918, 931, 967, 976, 1049], "permittivity_that_each_adds": [0.23, 0.02, 0.06, 0.0, 0.25, 0.16, 0.34, 0.0, 0.07, 0.04, 0.0, 0.0, 0.01, 0.03, 0.01, 0.0, 0.0, 0.0, 0.0, 0.01, 0.0, 0.0, 0.0, 0.01, 0.0, 0.0, 0.0, 0.0, 0.01, 0.11, 0.02, 0.0, 0.01, 0.0, 0.0], "other_optical_frequencies_cm-1": [118, 119, 140, 158, 171, 194, 210, 211, 215, 227, 232, 255, 258, 270, 279, 321, 344, 392, 418, 436, 474, 521, 521, 551, 581, 586, 619, 620, 658, 658, 673, 676, 689, 705, 708, 728, 735, 737, 743, 757, 762, 777, 787, 796, 845, 882, 883, 889, 891, 892, 899, 906, 919, 964, 969, 1015, 1026, 1041], "highest_polar_longitudinal_frequency_cm-1": 1050}, "structure": {"cell": {"a": 8.471, "b": 12.801, "c": 6.273}, "sites": [["Ge", "8h", 0, 0.1521, 0.0037], ["Ge", "8i", 0.2262, 0.25, 0.5595], ["B", "8h", 0, 0.0673, 0.7254], ["B", "8h", 0, 0.072, 0.2803], ["B", "16j", 0.1086, 0.1099, 0.5031], ["B", "16j", 0.1749, 0.0015, 0.3449]], "relaxed_in": "r²SCAN", "starting_structure": "a guess, made by putting other elements into another crystal's structure, and relaxing or resizing it with learned potentials"}, "ground_state": {"method": "r²SCAN", "program": "dft", "energy_above_hull_meV_per_atom": 0, "magnetic_order": "none"}, "notes_on_the_results": {"notes": ["The k-mesh may be coarse for the vibrations. It wasn't refined further, since a small error in their forces would change the static permittivity by under 4%.", "Of the 1.41 that the ions add to the mean permittivity, 0.34 comes from the vibration at 251 cm⁻¹ (kinetic energy 63% B and 37% Ge), 0.25 from that at 180 cm⁻¹ (95% Ge) and 0.23 from that at 118 cm⁻¹ (98% Ge). The polar vibrations' mean frequency, weighted by what each adds and taken over inverse squares, is 192 cm⁻¹.", "The lowest optical vibration's kinetic energy is 99% Ge, and the highest one's 100% B.", "The structure's symmetry forbids piezoelectricity."]}, "run_times": {"this_property": ["r²SCAN DFPT Γ-point phonons, permittivity and Born charges with their ground state (32 atoms, 72 k-points, further k-points of its own for the field's response): 70 s on 16 vCPUs (AMD EPYC)."]}}